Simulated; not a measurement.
{"material": "I4₁/amd TbVO₄(110) on Pn-3m Cu₂O(111)", "family": "junctions of semiconductors and insulators", "design": {"substrate": "Cu2O", "film": "TbVO4", "fit": 1}, "method": "One abrupt interface between two stoichiometric slabs in vacuum, at 0 K, with the film strained to the substrate. Indices are on the axes of each space group's standard setting. Each crystal was relaxed beforehand in r²SCAN+rVV10 in VASP. The learned potential PET-MAD ranked its faces and endings, and with D3 chose the arrangement, and but for magnetic metals and some other magnets set the film's thinning and inner displacements and each slab's far face, which DFT holds as they are. r²SCAN+rVV10 in our DFT code (PAW, 480 eV, dipole correction) relaxed up to 6 Å on each side of the interface, and the same atoms of each slab alone, for up to three pairs of endings. The values are those of the pair with the highest work of separation less the cost of its two cuts, which is the potential's less what the bare slabs gain in DFT. Band edges are those of the unstrained bulk crystals in HSE06, plus any spin–orbit shift from r²SCAN in VASP, lined up by the atoms' potentials in each slab's middle, and followed to the interface along any field there.", "check_against_measurements": {"summary": "The valence offsets were compared with published measurements on 103 pairs, whatever face was measured, and the conduction offsets on 40, many of them derived from measured gaps. They were 0.91 and 0.93 eV off (root mean square). Half of the valence offsets were within 0.38 eV, but 19 missed by over 1 eV, and the worst by 3.9 eV. Sorted afterwards, those with a face that is said to be made neutral by a partly filled plane, or with a warning of a field, did no better than predicting no change, and those with a gap of over 6 eV were about 1.2 eV off. The work and the dipole are unchecked. About a fifth of the library was added after this comparison: most of its magnets, ordered alloys and semimetals, every crystal of over 24 atoms, and those with Pr, Nd or a noble gas.", "properties": {"valence offset": {"bar": "missed, with a mean error in a change of 0.92 eV, against a bar of 0.35 and 1.76 for predicting no change", "least_change_taken_as_resolved": "0.95 eV"}, "conduction offset": {"bar": "missed, with a mean error in a change of 0.70 eV, against a bar of 0.35 and 1.42 for predicting no change", "least_change_taken_as_resolved": "0.95 eV"}}}, "known_limit": "Where our DFT code holds a lanthanide's 4f shell in the core, it uses pslibrary's PAW files with an added f projector. That projector was set by agreement with VASP, so a repeat in VASP isn't wholly independent.", "warnings": ["The 4f electrons of Tb are held in the core, as for a trivalent atom, by pslibrary's PAW files with an added f projector that was set by agreement with VASP.", "Nothing tests how far the two crystals would react in time, or whether this interface could be grown. Other faces, endings or oxygen contents can give very different values."], "caution": "Some of these results are doubtful; see the notes after them.", "substrate": {"formula": "Cu2O", "space_group": "Pn-3m", "lattice_lengths_A": [4.24, 4.24, 4.24], "face": "(111)", "cells_in_the_ending": 1, "outer_planes_before_relaxing": "O, Cu₄ at 0.6 Å, O at 1.2 Å, O at 2.4 Å", "on_the_relaxed_bare_face": "each element's outermost atom lies at a depth of 0.0 Å for O and 0.6 Å for Cu", "hse06_gap_eV": 1.95, "r2scan_rvv10_gap_without_spin_orbit_coupling_eV": 0.79, "spin_orbit_coupling_included": true, "bare_ionisation_energy_eV": 5.74, "bare_electron_affinity_eV": 3.78}, "film": {"formula": "TbVO4", "space_group": "I4_1/amd", "lattice_lengths_A": [7.128, 7.128, 6.293], "face": "(110)", "cells_in_the_ending": 1, "outer_planes_before_relaxing": "O₂, TbV at 0.9 Å, O₂ at 1.9 Å, O₂ at 2.5 Å", "on_the_relaxed_bare_face": "each element's outermost atom lies at a depth of 0.0 Å for O, 0.9 Å for V and 1.1 Å for Tb", "note": "The lattice lengths are the unstrained crystal's, and the bare levels the strained film's.", "hse06_gap_eV": 4.46, "r2scan_rvv10_gap_without_spin_orbit_coupling_eV": 3.3, "spin_orbit_coupling_included": true, "bare_ionisation_energy_eV": 9.01, "bare_electron_affinity_eV": 4.55}, "fit": "1 cell of TbVO₄(110) on 1 of Cu₂O(111), with [1-11] along [10-1], in 31.1 Å² and 102 atoms; the film is strained by +3.0% and −4.7% in the plane and −0.1% along its normal", "values": {"valence_offset_eV": -3.11, "conduction_offset_eV": -0.6, "work_of_separation_J_per_m2": 1.24, "shortest_distance_across_A": 1.84, "interface_dipole_eV": 0.16, "alignment": "staggered (type II), with the lower conduction edge in TbVO₄ and the higher valence edge in Cu₂O"}, "standard_errors": {}, "definitions": {"valence_offset_eV": "The film's valence edge less the substrate's.", "conduction_offset_eV": "The film's conduction edge less the substrate's.", "work_of_separation_J_per_m2": "The energy to part the interface into two relaxed slabs, with the film still strained.", "shortest_distance_across_A": "The shortest distance between an atom of the substrate and one of the film.", "interface_dipole_eV": "How far joining raises the film's levels against the substrate's, from where a common vacuum level puts them."}, "search": ["the learned potential PET-MAD, with D3's dispersion, relaxed 32 placings, and has a work of separation of 1.34 J/m² for this one", "Cu₂O ends, before relaxing and in one cell of its face, in O, Cu₄ at 0.6 Å, O at 1.2 Å, O at 2.4 Å", "TbVO₄ ends, before relaxing and in one cell of its face, in O₂, TbV at 0.9 Å, O₂ at 1.9 Å, O₂ at 2.5 Å", "the potential has no spin, and was given Y in place of Tb"], "other_endings": [], "bonding": "shortest distance across 1.84 Å (O–Cu, the film's atom first); contacts within 1.17 times their covalent radii and 0.7 Å of both atoms' shortest: O–Cu 3.2 per nm² at 1.84 Å, Tb–O 3.2 per nm² at 2.41 Å, Tb–Cu 3.2 per nm² at 3.05 Å", "structure": {"cell_A": [[5.996, 0.0, 0.0], [-2.998, 5.193, 0.0], [0.0, 0.0, 56.0]], "symbols": "O Cu Cu Cu Cu O O Cu Cu Cu Cu O O Cu Cu Cu Cu O O Cu Cu Cu Cu O O Cu Cu Cu Cu O O Cu Cu Cu Cu O O Cu Cu Cu Cu O O Cu Cu Cu Cu O O Cu Cu Cu Cu O O O Tb V O O O O Tb V O O O O Tb V O O O O Tb V O O O O Tb V O O O O Tb V O O O O Tb V O O O O Tb V O O", "substrate_atoms": 54, "positions_from_the_learned_potential_A": [[3.0, 1.24, 7.31], [0.07, 2.38, 8.19], [4.49, 0.47, 7.98], [1.52, 0.44, 7.96], [2.97, 2.92, 7.97], [3.0, 4.71, 8.46], [-0.02, 3.45, 9.75], [3.0, 4.97, 10.3], [1.47, 2.62, 10.43], [-1.5, 2.6, 10.42], [-0.01, 5.18, 10.33], [2.99, 1.71, 10.94], [0.0, 0.0, 12.14], [3.0, 1.73, 12.75], [-1.5, 4.33, 12.75], [1.5, 4.33, 12.75], [-0.0, 1.73, 12.75], [-0.0, 3.46, 13.36], [3.0, 1.73, 14.58], [-0.0, 3.46, 15.2], [4.5, 0.87, 15.2], [1.5, 0.87, 15.2], [3.0, 3.46, 15.2], [0.0, 0.0, 15.81], [0.0, 3.46, 17.03], [0.0, 0.0, 17.64], [1.5, 2.6, 17.64], [-1.5, 2.6, 17.64], [3.0, -0.0, 17.64], [3.0, 1.73, 18.26], [0.0, 0.0, 19.48], [3.0, 1.73, 20.09], [-1.5, 4.33, 20.09], [1.5, 4.33, 20.09], [0.0, 1.73, 20.09], [0.0, 3.46, 20.7], [3.0, 1.73, 21.93], [0.0, 3.46, 22.54], [4.5, 0.87, 22.54], [1.5, 0.87, 22.54], [3.0, 3.46, 22.54], [0.0, 0.0, 23.15], [-0.0, 3.46, 24.36], [2.98, 5.16, 24.98], [1.52, 2.6, 24.92], [-1.47, 2.6, 25.03], [0.01, 5.19, 24.97], [3.01, 1.73, 25.54], [2.94, 5.14, 26.81], [2.48, 1.7, 27.29], [-1.51, 4.24, 27.33], [1.36, 4.23, 27.19], [-0.15, 1.76, 27.33], [-0.05, 3.44, 28.13], [3.12, 4.23, 48.69], [-0.34, 2.85, 48.69], [-0.11, 0.94, 47.53], [-1.6, 3.54, 47.82], [-1.21, 4.93, 46.85], [3.99, 2.15, 46.84], [1.08, 2.15, 46.07], [1.7, 4.93, 46.07], [2.89, 0.94, 45.21], [1.39, 3.54, 45.15], [2.73, 3.09, 44.22], [0.06, 3.99, 44.22], [4.55, 1.38, 43.61], [1.23, 0.51, 43.61], [-1.6, 3.54, 42.68], [-0.11, 0.95, 42.66], [0.14, 2.32, 41.7], [2.64, 4.76, 41.7], [-0.35, 4.76, 41.13], [3.14, 2.32, 41.13], [1.39, 3.54, 40.15], [2.89, 0.95, 40.17], [4.24, 0.53, 39.22], [1.55, 1.36, 39.22], [3.05, 3.96, 38.58], [-0.26, 3.12, 38.58], [-0.1, 0.95, 37.65], [-1.61, 3.54, 37.63], [-1.36, 4.92, 36.67], [4.14, 2.16, 36.67], [1.15, 2.16, 36.09], [1.64, 4.92, 36.09], [2.89, 0.95, 35.12], [1.39, 3.54, 35.14], [2.75, 3.11, 34.2], [0.06, 3.98, 34.17], [4.56, 1.39, 33.56], [1.24, 0.52, 33.51], [-1.6, 3.55, 32.65], [-0.13, 0.93, 32.6], [0.12, 2.3, 31.61], [2.55, 4.71, 31.73], [-0.44, 4.78, 30.96], [3.22, 2.36, 31.03], [1.31, 3.48, 30.18], [3.05, 0.96, 30.08], [4.46, 0.44, 29.33], [1.8, 1.53, 29.0]], "relaxed_positions_A": [[3.0, 1.24, 7.31], [0.07, 2.38, 8.19], [4.49, 0.47, 7.98], [1.52, 0.44, 7.96], [2.97, 2.92, 7.97], [3.0, 4.71, 8.46], [-0.02, 3.45, 9.75], [3.0, 4.97, 10.3], [1.47, 2.62, 10.43], [-1.5, 2.6, 10.42], [-0.01, 5.18, 10.33], [2.99, 1.71, 10.94], [0.0, 0.0, 12.14], [3.0, 1.73, 12.75], [-1.5, 4.33, 12.75], [1.5, 4.33, 12.75], [0.0, 1.73, 12.75], [0.0, 3.46, 13.36], [3.0, 1.73, 14.58], [0.0, 3.46, 15.2], [4.5, 0.87, 15.2], [1.5, 0.87, 15.2], [3.0, 3.46, 15.2], [0.0, 0.0, 15.81], [0.0, 3.46, 17.03], [0.0, 0.0, 17.64], [1.5, 2.6, 17.64], [-1.5, 2.6, 17.64], [3.0, 0.0, 17.64], [3.0, 1.73, 18.26], [0.0, 0.0, 19.48], [3.0, 1.73, 20.09], [-1.5, 4.33, 20.09], [1.5, 4.33, 20.09], [0.0, 1.73, 20.09], [0.0, 3.46, 20.7], [3.0, 1.73, 21.93], [0.0, 3.46, 22.54], [4.5, 0.87, 22.54], [1.5, 0.87, 22.54], [3.0, 3.46, 22.54], [0.0, 0.0, 23.15], [0.01, 3.45, 24.36], [2.98, 5.17, 24.99], [1.52, 2.59, 24.93], [-1.46, 2.59, 25.02], [0.01, 5.18, 24.97], [3.02, 1.72, 25.55], [2.93, 5.13, 26.82], [2.48, 1.7, 27.3], [-1.53, 4.23, 27.36], [1.34, 4.22, 27.19], [-0.18, 1.75, 27.35], [-0.06, 3.43, 28.15], [3.12, 4.23, 48.72], [-0.34, 2.85, 48.72], [-0.11, 0.95, 47.56], [-1.61, 3.55, 47.85], [-1.21, 4.94, 46.88], [3.99, 2.16, 46.87], [1.08, 2.16, 46.1], [1.7, 4.94, 46.1], [2.89, 0.95, 45.24], [1.39, 3.55, 45.18], [2.72, 3.1, 44.25], [0.05, 4.0, 44.25], [4.54, 1.39, 43.64], [1.23, 0.51, 43.64], [-1.61, 3.55, 42.71], [-0.11, 0.95, 42.69], [0.13, 2.33, 41.73], [2.64, 4.76, 41.73], [-0.36, 4.77, 41.16], [3.13, 2.33, 41.16], [1.39, 3.55, 40.18], [2.89, 0.95, 40.2], [4.23, 0.53, 39.25], [1.54, 1.37, 39.25], [3.04, 3.97, 38.61], [-0.27, 3.13, 38.61], [-0.11, 0.95, 37.67], [-1.61, 3.55, 37.66], [-1.36, 4.92, 36.7], [4.14, 2.17, 36.7], [1.14, 2.17, 36.12], [1.63, 4.93, 36.12], [2.88, 0.95, 35.15], [1.39, 3.55, 35.17], [2.74, 3.13, 34.24], [0.05, 3.98, 34.21], [4.55, 1.4, 33.6], [1.24, 0.53, 33.55], [-1.61, 3.56, 32.64], [-0.14, 0.93, 32.64], [0.12, 2.29, 31.64], [2.53, 4.72, 31.76], [-0.45, 4.77, 30.99], [3.2, 2.38, 31.06], [1.3, 3.48, 30.14], [3.04, 0.97, 30.11], [4.45, 0.45, 29.37], [1.82, 1.52, 29.01]], "largest_force_eV_per_A": 0.074}, "notes_on_the_results": {"warnings": ["In the slab of TbVO₄, the elements' potentials have shifted from the bulk's by amounts that differ by 0.27 eV, and their mean places its edges.", "Alone, the slab of Cu₂O has rearranged, moving an atom of Cu by 1.2 Å. Its bare levels are that slab's, and the work is measured against it."]}, "run_times": ["structure search with the learned potential PET-MAD and D3 (102 atoms): 250 s on 16 vCPUs (AMD EPYC).", "r²SCAN+rVV10 potentials and edges of a bulk crystal in our DFT code, 2 runs (6 to 12 atoms): 6 to 8 s each on 16 vCPUs (AMD EPYC).", "HSE06 band edges of a bulk crystal in our DFT code (6 atoms): 9 s on 16 vCPUs (AMD EPYC).", "HSE06 band edges of a bulk crystal in our DFT code (12 atoms): 52 s on 16 vCPUs (AMD EPYC).", "r²SCAN+rVV10 relaxation of a slab in our DFT code, 3 runs (48 to 102 atoms): 55 to 293 s each on 16 vCPUs (AMD EPYC).", "r²SCAN+rVV10 single point of a slab in our DFT code, 3 runs (48 to 102 atoms): 20 to 129 s each on 16 vCPUs (AMD EPYC)."]}